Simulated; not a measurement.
{"series": "Local modes of C_i–H_i(+1) across hosts", "what_changes": "the host", "about": "These values are gathered from the members' own records, and the series may have further members that aren't given here. A pair of members is compared in the methods that have both. The methods disagree on it if two put it in opposite orders, each by more than any stated margin, and it's otherwise too close to tell if one is within that margin. Signs are counted likewise. A percentage is null where the mean size is within the margin. Agreement between methods doesn't show that they're right.", "quantities": [{"quantity": "the harmonic wavenumber of the highest local vibrational mode of the defect's light atoms and their neighbours, in cm⁻¹", "methods_and_checks": ["Plane-wave PAW DFT in VASP, by finite displacements, in cells of 64 to 224 sites. Each method relaxes the defect itself, on one fixed lattice. A mode counts as local only outside the host's phonon bands, so a defect with none may still vibrate faster than one whose mode lies in a gap between them. Another method's value is for the mode that is highest in r²SCAN, though it may not be that method's own highest. It's r²SCAN's value times their ratio, which may be from a smaller cell or fewer k-points. A small v is a vacancy. For modes of H, r²SCAN passed a check against 43 measured lines, mostly stretches, in Si, Ge, III–V and II–VI compounds and oxides. Taking the anharmonic fundamental where one is given, it was 3.3% off on average and 12% at worst, and its changes between defects in one host were 15% off, with the right sign in all 61 that were over 3%. Ten of those stretches have only a harmonic value, which was 5% too high on average. With the same anharmonic shifts, HSE06 was about 4% off (mostly too high), PBEsol 6% (mostly too low) and RPBE 3%."], "members": [{"member": "4H-SiC", "note": "In r²SCAN it lies 209% above the host's phonon bands. The light atom with the largest share is H (93%), which is nearest to C at 1.09 Å.", "r²SCAN": 2952.0, "HSE06": 2978.0, "PBEsol": 2799.0, "RPBE": 2853.0}, {"member": "diamond", "note": "In r²SCAN it lies 181% above the host's phonon bands. The light atom with the largest share is H (94%), which is nearest to C at 1.01 Å.", "r²SCAN": 3797.0, "HSE06": 3823.0, "PBEsol": 3649.0, "RPBE": 3712.0}, {"member": "silicon", "note": "In r²SCAN it lies 469% above the host's phonon bands. The light atom with the largest share is H (93%), which is nearest to C at 1.10 Å.", "r²SCAN": 2956.0, "HSE06": 2966.0, "PBEsol": 2811.0, "RPBE": 2878.0}], "agreement": {"margin": 10.0, "all methods": {"on_each_member's_sign": {"agree": 3, "disagree": 0}, "on_each_pair's_order": {"agree": 2, "disagree": 1}}, "HSE06 against r²SCAN": {"on_each_member's_sign": {"agree": 3, "disagree": 0}, "on_each_pair's_order": {"agree": 2, "disagree": 0, "too_close_to_tell": 1}, "mean_difference": 20.7, "mean_absolute_difference_as_percent_of_the_mean_size": 0.6, "mean_absolute_difference_in_changes_between_members_as_percent_of_their_mean_size": 1.9}, "PBEsol against r²SCAN": {"on_each_member's_sign": {"agree": 3, "disagree": 0}, "on_each_pair's_order": {"agree": 2, "disagree": 0, "too_close_to_tell": 1}, "mean_difference": -149.0, "mean_absolute_difference_as_percent_of_the_mean_size": 4.6, "mean_absolute_difference_in_changes_between_members_as_percent_of_their_mean_size": 0.9}, "RPBE against r²SCAN": {"on_each_member's_sign": {"agree": 3, "disagree": 0}, "on_each_pair's_order": {"agree": 2, "disagree": 0, "too_close_to_tell": 1}, "mean_difference": -87.3, "mean_absolute_difference_as_percent_of_the_mean_size": 2.7, "mean_absolute_difference_in_changes_between_members_as_percent_of_their_mean_size": 2.5}}}]}